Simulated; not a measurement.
{"formula": "Ba2YRuO6", "space_group": "Fm-3m", "property": "Bader charges", "method": {"name": "r²SCAN, with Bader's analysis of the density", "program": "our DFT code", "known_error": "In our tests on over 100 crystals, our DFT code's and VASP's mean charges of an element differed by 0.01 e in the median, and by about 0.3 e at most, in perchlorates, where our DFT code's match a calculation with all the electrons."}, "notes": ["A Bader charge is not an oxidation state: in a salt it's usually smaller, and in an alloy it also counts how the atoms share the space.", "Our own script averages the atoms' charges, and gives any maximum of the density on a bond between two like atoms of a non-metal or metalloid to those atoms.", "The remaining notes are on the crystal's structure and ground state.", "r²SCAN can choose the wrong magnetic order, or give one to a crystal that really has none."], "caution": "The crystal's structure or ground state is in some doubt; see the notes after the results.", "structure": {"cell": {"a": 8.349}, "sites": [["Ba", "8c", 0.25, 0.25, 0.25], ["Y", "4a", 0, 0, 0], ["Ru", "4b", 0.5, 0.5, 0.5], ["O", "24e", 0.2658, 0, 0]], "relaxed_in": "r²SCAN", "starting_structure": "a guess, made by putting other elements into a known structure and scaling its cell"}, "values": {"mean_charges_e": {"Ba": 1.58, "Y": 2.19, "Ru": 2.15, "O": -1.25}, "mean_basin_volumes_Å3": {"Ba": 22.5, "Y": 11.7, "Ru": 9.6, "O": 13.2}}, "ground_state": {"method": "r²SCAN", "program": "our DFT code", "energy_above_hull_meV_per_atom": 0, "magnetic_order": "antiferromagnetic"}, "notes_on_the_results": {"notes": ["The remaining notes are on the crystal's structure and ground state.", "The crystal's relaxation began in space group P2_1/c with 20 atoms in the primitive cell, and ended within 0.03 Å of the higher symmetry of space group Fm-3m.", "Without a U, the gap in r²SCAN of a compound with moments on an open d shell can be several times too narrow.", "The ground state leaves out spin–orbit coupling, which is strong on Ru, and can change or remove the moments, and with them the order and any gap."]}, "run_times": {"this_property": ["Our DFT code, r²SCAN single point with Bader charges (20 atoms, 150 k-points, spin-polarised): 19 s on 16 vCPUs (AMD EPYC)."]}}